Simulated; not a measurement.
{"property": "ideal tensile strength", "host": "InP", "host_structure": "zinc-blende", "load": "tension along [1 1 1]", "guest": "Fe on 1 of 8 In sites", "cell": "In7FeP8", "series": ["The ideal strength of zinc-blende InP in tension along [1 1 1], with a guest on 1 of 8 In sites", "The ideal strength of zinc-blende InP in tension along [1 1 1], by its share of Fe on In sites"], "definition": "The crystal is stretched along [1 1 1], which is z, with its atoms and the other five stresses relaxed. The x axis is along [1 -1 0]. The guests form an ordered, neutral superlattice, whether or not so much would dissolve. Its planes of guests can set the peak, so a random solution's strength may be quite different. The ideal strength is the first peak of the true stress against the engineering strain, along a path that keeps the cell's periodicity and the symmetry that the load leaves. It is an upper bound for a crystal with no defects, and real ones usually fail far below it.", "method": "r²SCAN, PBEsol and RPBE each relaxed the crystal and followed its own path, in VASP 6.6.1 (a patched build), in a cell of 16 atoms with 216 k-points and Gaussian smearing of 0.1 eV. All values are from plane waves to 600 eV and the PAW datasets In_d_GW, Fe_sv_GW and P_h. Stresses were corrected for the basis's Pulay stress. An optimiser of ours relaxed whatever the load's symmetry leaves free, until what was left should change the stress by about 1% or 0.02 GPa, though a point, even the peak, can be some 6% high where the crystal is about to give way. The highest point was then nudged, within that symmetry, and relaxed again more tightly. A fall of under 2% or 0.1 GPa isn't counted as a peak. The peak is the highest calculated point, so its strain can be off by half a step, and its stress can be about 2% low. HSE06 is a single point at r²SCAN's peak, on 8 k-points. Its stress is the slope of its energy along that path, with r²SCAN's change to the finer mesh added, so it only estimates its own peak. The runs had collinear spin, from a moment on the guest. With no load, the cell was also relaxed from a shake, which found nothing over 0.015 eV lower. It was then relaxed with each unlike bond of the guest pulled open by 1 Å, which found nothing over 0.01 eV lower. The pure host's path, on its own usual k-mesh, was tested near its highest stress, and further back if it was unstable there. The test took the phonons by finite displacements (Phonopy), at the 16 wavevectors of a supercell of 32 atoms with 54 k-points, and long waves in every direction from the elastic constants under that stress. It misses instabilities at other wavevectors, and any that has healed by that strain. Wavevectors are in the conventional cell's reciprocal vectors. Gaps are those on the k-mesh. There is no spin–orbit coupling, zero-point motion or temperature.", "known_errors": "Values of this sort haven't been checked against measurements. In a sample of cases, a finer k-mesh with less smearing moved most peaks by under 1%, but several metals' by up to 7%. Where a curve pauses, the mesh can also decide whether that pause counts as the first peak, and so change the value severalfold. Single points in a second code, our DFT code, on the same structures gave most peak stresses within 2%, and all over 1 GPa within 6%. Where PBEsol's peak was estimated in the same way as HSE06's, as a test, it missed that functional's own by 1% at the median, but by over 10% in a few cases. With free carriers the first slope is less certain than the peak. On the finer mesh with less smearing it rose by 6% with B in Si, though it didn't move with Si in AlN.", "doubts": ["Some of these results are doubtful; see the notes after them."], "peak_stress_GPa": {"r2SCAN": 13.2, "PBEsol": 12.8, "RPBE": 9.74, "HSE06": 13.5}, "agreement": "The methods span 3.76 GPa, or 31% of their mean size.", "strain_at_the_peak_percent": {"r2SCAN": 17.5, "PBEsol": 17.5, "RPBE": 15.0}, "how_the_path_ends": {"r2SCAN, PBEsol and RPBE": "The stress passes through a smooth peak."}, "earlier_instability": "Whether a distortion that the path forbids sets in earlier wasn't tested. In r²SCAN, in the pure host, no tested phonon or long wave is clearly unstable at a strain of 15.0%, where the stress is 99% of its highest.", "pure_host_peak_stress_on_the_same_k_points_GPa": {"r2SCAN": 12.6, "PBEsol": 12.5, "RPBE": 9.3}, "change_from_the_pure_host_percent": {"r2SCAN": 4.5, "PBEsol": 2.2, "RPBE": 4.8}, "agreement_on_the_change": "The methods agree on the sign. They span 2.6 percentage points, or 68% of their mean size.", "unstrained_crystal": {"space_group": "F-43m (216)", "conventional_cell_to_which_the_indices_refer_as_a_mean_over_the_supercell": {"r2SCAN": {"a_ang": 5.846}, "PBEsol": {"a_ang": 5.781}, "RPBE": {"a_ang": 5.942}}, "volume_that_the_guest_adds_good_to_about_1_r2SCAN_ang3": -12.5, "guest_moment_r2SCAN_muB": 3.62, "structure_r2SCAN": {"cell_ang": [[-4.134, -2.387, 6.75], [4.134, -2.387, 6.75], [0.0, 4.773, 6.75]], "atoms_ang": ["P 0.000 0.000 2.397", "In 0.000 2.376 3.382", "P 0.000 2.514 5.951", "In 2.058 -1.188 3.382", "P 2.177 -1.257 5.951", "In 2.058 1.188 6.743", "P 2.067 1.193 9.282", "In -2.058 -1.188 3.382", "P -2.177 -1.257 5.951", "In -2.058 1.188 6.743", "P -2.067 1.193 9.282", "In 0.000 -2.376 6.743", "P 0.000 -2.387 9.282", "In 0.000 0.000 10.125", "P 0.000 0.000 12.657", "Fe 0.000 0.000 0.000"]}}, "path_r2SCAN": {"columns": ["strain_percent", "stress_GPa", "energy_meV_per_atom", "volume_change_percent", "strain_along_x_percent", "strain_along_y_percent", "the_Fe–P_bond_that_stretches_most_ang", "gap_eV", "moment_muB_per_cell"], "rows": ["0.0 | 0.0 | 0.0 | 0.0 | 0.0 | 0.0 | 2.397 | 0.0 | 4.95", "1.0 | 1.06 | 0.8 | 0.5 | -0.2 | -0.2 | 2.408 | 0.0 | 4.95", "2.5 | 2.66 | 5.2 | 1.3 | -0.6 | -0.6 | 2.425 | 0.0 | 4.95", "5.0 | 5.26 | 20.4 | 2.6 | -1.1 | -1.1 | 2.459 | 0.0 | 4.92", "7.5 | 7.74 | 45.2 | 4.1 | -1.6 | -1.6 | 2.506 | 0.0 | 4.89", "10.0 | 9.89 | 78.5 | 5.8 | -1.9 | -1.9 | 2.564 | 0.0 | 4.86", "12.5 | 11.7 | 119.0 | 7.5 | -2.2 | -2.2 | 2.63 | 0.0 | 4.81", "15.0 | 12.8 | 164.6 | 9.5 | -2.4 | -2.4 | 2.72 | 0.0 | 4.75", "17.5 | 13.2 | 213.0 | 11.8 | -2.4 | -2.4 | 2.843 | 0.0 | 4.7", "20.0 | 12.7 | 261.4 | 14.5 | -2.3 | -2.3 | 2.983 | 0.0 | 4.65"]}, "path_PBEsol_strain_percent_and_stress_GPa": "0.0 -0.04; 1.0 0.93; 2.5 2.28; 5.0 4.53; 7.5 6.85; 10.0 9.03; 12.5 10.9; 15.0 12.2; 17.5 12.8; 18.8 12.8; 20.0 10.7", "path_RPBE_strain_percent_and_stress_GPa": "0.0 0.0; 1.0 0.9; 2.5 2.21; 5.0 4.33; 7.5 6.29; 10.0 7.97; 12.5 9.17; 15.0 9.74; 17.5 9.57; 20.0 8.73", "at_the_highest_stress_r2SCAN": {"space_group": "R3m (160)", "stresses_xx_yy_zz_yz_xz_xy_GPa_tension_positive": [0.0, 0.0, 13.2, 0.0, 0.0, 0.0], "bonds_in_the_cell_with_their_lengths_unstrained_and_here_ang": ["1 Fe–P: 2.40 to 2.84", "3 In–P: 2.57 to 2.97", "1 In–P: 2.53 to 2.89", "3 In–P: 2.54 to 2.89", "6 In–P: 2.57 to 2.61", "3 In–P: 2.53 to 2.56", "3 In–P: 2.54 to 2.57", "6 In–P: 2.54 to 2.56", "3 In–P: 2.57 to 2.57", "3 Fe–P: 2.40 to 2.40"], "structure": {"cell_ang": [[-4.033, -2.328, 7.932], [4.033, -2.328, 7.932], [0.0, 4.657, 7.932]], "atoms_ang": ["P 0.000 0.000 2.860", "In 0.000 2.310 3.986", "P 0.000 2.468 6.954", "In 2.001 -1.155 3.986", "P 2.137 -1.234 6.954", "In 2.016 1.164 7.979", "P 2.020 1.166 10.866", "In -2.001 -1.155 3.986", "P -2.137 -1.234 6.954", "In -2.016 1.164 7.979", "P -2.020 1.166 10.866", "In 0.000 -2.328 7.979", "P 0.000 -2.332 10.866", "In 0.000 0.000 11.923", "P 0.000 0.000 14.817", "Fe 0.000 0.000 0.017"]}}, "gaps_there_on_HSE06's_mesh_eV": {"HSE06": 0.06, "r2SCAN": 0.0}, "notes_on_the_results": {"doubts": ["HSE06's estimate is rough, since on its coarser k-mesh the same estimate of r²SCAN's own stress is 7% off.", "In PBEsol the cell's moment is 3.0 μB with no load and 2.7 at the highest stress, where r²SCAN starts with 5.0, so it may follow another magnetic state.", "HSE06 ended with another total moment than r²SCAN's, so its value may be another state's."]}, "run_times": ["r²SCAN relaxation of the crystal, in VASP, 2 runs (2 atoms): 41 to 186 s each on 16 vCPUs (AMD EPYC, Intel Xeon).", "r²SCAN relaxations of the crystal with its guest, in VASP (16 atoms): 2,331 s on 32 vCPUs (Intel Xeon).", "r²SCAN relaxation of the crystal, in VASP (16 atoms): 7,711 s on 32 vCPUs (AMD EPYC).", "r²SCAN relaxations along the path, in VASP, 10 runs (16 atoms): 1,224 to 6,465 s each on 32 vCPUs (AMD EPYC, Intel Xeon).", "r²SCAN relaxations along the path, in VASP, 3 runs (2 atoms): 285 to 1,299 s each on 16 vCPUs (AMD EPYC).", "r²SCAN phonons and stiffness of the unstrained crystal, in VASP (32 atoms): 2,566 s on 32 vCPUs (AMD EPYC).", "r²SCAN phonons and stiffness of the strained crystal, in VASP (32 atoms): 4,723 s on 32 vCPUs (AMD EPYC).", "HSE06 single point at the peak, in VASP (16 atoms): 5,459 s on 32 vCPUs (AMD EPYC).", "r²SCAN single point at the peak, in VASP (16 atoms): 2,775 s on 32 vCPUs (AMD EPYC).", "PBEsol relaxation of the crystal, in VASP (16 atoms): 549 s on 32 vCPUs (AMD EPYC).", "PBEsol relaxations along the path, in VASP, 4 runs (16 atoms): 1,296 to 3,227 s each on 32 vCPUs (AMD EPYC, Intel Xeon).", "PBEsol relaxation of the crystal, in VASP (2 atoms): 33 s on 16 vCPUs (AMD EPYC).", "PBEsol relaxations along the path, in VASP (2 atoms): 421 s on 16 vCPUs (AMD EPYC).", "RPBE relaxation of the crystal, in VASP (16 atoms): 518 s on 32 vCPUs (Intel Xeon).", "RPBE relaxations along the path, in VASP, 7 runs (16 atoms): 1,212 to 3,819 s each on 32 vCPUs (AMD EPYC).", "RPBE relaxation of the crystal, in VASP (2 atoms): 25 s on 16 vCPUs (Intel Xeon).", "RPBE relaxations along the path, in VASP (2 atoms): 306 s on 16 vCPUs (AMD EPYC)."]}